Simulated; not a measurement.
{"formula": "La3BC3", "space_group": "Cmcm", "property": "orbital make-up of the electronic states", "method": {"name": "r²SCAN, with Löwdin's projections of the states", "program": "our DFT code", "known_error": "In our tests on 61 crystals, our DFT code and VASP agreed within 0.05 eV on a centre and 1 point on a share nine times in ten, but another choice of orbitals often changes a share by 10 to 60% of itself, and typically moves a centre by 0.1 eV, or by 0.3 for an early metal's d and 0.7 for a metal's p."}, "notes": ["Our DFT code projects the states on free atoms' orbitals, made orthogonal by Löwdin's method, and our own script averages over energy, so counts and shares are approximate.", "A shell's centre is the mean energy of the middle 80% of its filled states, over all its element's atoms, and its marks are the means around their 10% and 90% points. Its count includes its share of the bonds, so a formally empty shell has one too.", "Energies are from the Fermi level, and states are counted down to −12 eV, or −17 for La 5d, B 2p and C 2p. A shell may have gaps between its marks, so its centre is a mean and needn't be a level. Weight in a distant band can pull a mark far out, and the centre too.", "Densities of states are of both spins, and are converged to about 5%, except beside narrow peaks and in dips. Those at the Fermi level are averaged over about 0.1 eV, so beside a steep edge they take in its tail.", "The rest of the states lies in shells that aren't named, such as most elements' outer s, or in no orbital, as between the atoms. Most metals' empty p shells aren't projected on, so their neighbours' counts and shares take in part of that weight.", "The d shell of La is wide enough to take in part of the neighbours' states, so its weight in the filled states and at the Fermi level can be too high.", "The f shell of La is empty in the free atom, so its count is mixed in from other states, and its weight in the filled states and at the Fermi level depends much on the projection."], "caution": "The crystal's structure or ground state is in some doubt; see the notes after the results.", "structure": {"cell": {"a": 5.536, "b": 5.822, "c": 16.04}, "sites": [["La", "4c", 0, 0.1102, 0.25], ["La", "8f", 0, 0.3957, 0.5967], ["B", "4a", 0, 0, 0], ["C", "4c", 0, 0.6735, 0.25], ["C", "8f", 0, 0.1299, 0.0775]], "relaxed_in": "r²SCAN", "starting_structure": "a guess, made by putting other elements into another crystal's structure, and relaxing or resizing it with learned potentials"}, "values": {"filled_shells": {"La 5d": {"electrons_per_atom": 1.8, "centre_eV": null, "lower_mark_eV": null, "upper_mark_eV": -0.8}, "La 4f": {"electrons_per_atom": 0.2, "centre_eV": -1.66, "lower_mark_eV": -5.3, "upper_mark_eV": -0.5}, "B 2p": {"electrons_per_atom": 2.3, "centre_eV": null, "lower_mark_eV": null, "upper_mark_eV": -2.7}, "C 2p": {"electrons_per_atom": 3.3, "centre_eV": -2.17, "lower_mark_eV": -5.5, "upper_mark_eV": -0.7}}, "states_at_the_fermi_level_per_eV_per_atom": 0.043, "mean_states_per_eV_per_atom_in_ranges_from_the_fermi_level": {"−1.5 to 0 eV": 0.63, "−0.3 to 0 eV": 0.081, "0 to 0.3 eV": 0.085, "0 to 1.5 eV": 0.29}, "shares_at_the_fermi_level_percent": {"La 5d": 56, "C 2p": 36, "La 4f": 3, "the rest": 5}, "states_at_the_fermi_level_per_eV_per_atom_of_its_element": {"La 5d": 0.056, "La 4f": 0.003, "B 2p": 0.001, "C 2p": 0.036}}, "ground_state": {"method": "r²SCAN", "program": "our DFT code", "energy_above_hull_meV_per_atom": 37, "magnetic_order": "none"}, "notes_on_the_results": {"notes": ["Part of La 5d lies far down, among the s bands, which pull its lower mark down to −9.6 eV, and can pull its centre too, which comes out at −2.67 eV, so neither is given as a value.", "Part of B 2p lies far down, among the s bands, which pull its lower mark down to −11.1 eV, and can pull its centre too, which comes out at −5.60 eV, so neither is given as a value.", "Within 1.5 eV of the Fermi level the density of states, per eV and atom and averaged over about 0.1 eV, is highest (1.01) at −0.90 eV. It stays above half of that from −1.98 to −0.48 eV, which reaches beyond those 1.5 eV. Within 1.5 eV of the Fermi level it is lowest (0.031) at −0.05 eV.", "The remaining notes are on the crystal's structure and ground state.", "The crystal's relaxation moved far from the starting structure.", "The ground state's bands, in r²SCAN, touch or overlap only slightly, and that functional can close a real gap."]}, "run_times": {"this_property": ["Our DFT code, r²SCAN single point with density of states (14 atoms, 243 k-points, 1,024-point k-mesh for the density of states): 34 s on 16 vCPUs (AMD EPYC)."]}}